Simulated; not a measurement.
{"property": "segregation of a dopant, solute or vacancy to a planar fault", "host": "GaN", "host_structure": "wurtzite", "fault": "I2 stacking fault on (0 0 0 1)", "guest": "interstitial Cu, at a charge of +1", "series": ["Interstitials at the I2 stacking fault on (0 0 0 1) in wurtzite GaN"], "definition": "A segregation energy is that of the cell with the guest at a site, less that with it at the reference, 11.3 Å from the fault's middle. A negative one means that the fault binds the guest. The cell has a uniform background of opposite charge, and no free carriers. The record is for this charge alone, which needn't be the stable one. The fault is polar: in r²SCAN an electron's potential energy steps by −0.191 eV across it, as the height rises towards the cation face. So a positive guest lies 0.191 eV higher anywhere above the fault, until free carriers screen the step. Its energies are shifted to count from the crystal on the other side, with the repeated cell's own field taken out. Every method takes r²SCAN's step, so they agree more than they otherwise would.", "method": "r²SCAN, with plane waves and PAW, in a fixed periodic cell of 240 sites, in which the faults lie 26 Å apart and the guest 11.0 Å from its images. The learned potential PET-MAD, which knows no charge, relaxed 32 starts, in the empty spheres and bonds near the fault and far from it. r²SCAN relaxed every atom from 21 starts, among them the potential's lowest forms, shaken and without symmetry. The plane waves faded out smoothly about a cutoff of 510 eV, with Gaussian smearing of 0.01 eV, and energies are taken to zero width. The k-mesh was 2×2×1, shifted off Γ. The DFT code's search for lower electronic states ran on each final structure, and included magnetic ones. HSE06 and PBEsol repeated the main sites as single points on r²SCAN's structures, at 480 and 480 eV. The structures were scaled by 1.000 for PBEsol, which brings the pure host to that functional's own volume. There is no spin–orbit coupling, and no vibration or temperature. Neighbours are listed out to 2.37 Å, or to 1.22 times the nearest one's distance if that is more.", "known_errors": "No segregation energy has been checked against a measurement. Wider or longer cells moved ten guests' energies by 0.003 eV (3%) on average, and at most by 0.019. A search with about three times the starts, and harder shakes, changed one of 32 cases drawn at random by over 0.01 eV: an interstitial H, by 0.08. None of those guests had a lone pair.", "segregation_energy_on_the_lowest_site_found_in_the_fault's_own_layers_eV": {"r2SCAN": -0.08, "HSE06": -0.098, "PBEsol": -0.072}, "agreement": "The methods agree on the sign. They span 0.026, or 31% of their mean size.", "sites": [{"height_ang": -0.98, "segregation_energy_eV": {"r2SCAN": -0.08, "HSE06": -0.098, "PBEsol": -0.072}, "r2SCAN": {"neighbours_ang": "4 N at 2.015, 6 Ga at 2.388", "bader_charge_e": 0.45, "gap_on_a_mesh_that_misses_the_band_edges_eV": 2.72}}, {"height_ang": 1.0, "segregation_energy_eV": {"r2SCAN": 1.367}, "r2SCAN": {"neighbours_ang": "1 Ga at 2.162, 2 Ga at 2.181, 1 Ga at 2.186, 2 N at 2.245, 1 N at 2.254, 1 N at 2.285, 2 N at 2.294", "bader_charge_e": 0.5, "gap_on_a_mesh_that_misses_the_band_edges_eV": 2.49}}, {"height_ang": 1.59, "segregation_energy_eV": {"r2SCAN": -0.004}, "r2SCAN": {"neighbours_ang": "1 N at 2.001, 3 N at 2.021, 3 Ga at 2.378, 3 Ga at 2.399", "bader_charge_e": 0.45, "gap_on_a_mesh_that_misses_the_band_edges_eV": 2.68}}, {"height_ang": -3.51, "segregation_energy_eV": {"r2SCAN": 0.009}, "r2SCAN": {"neighbours_ang": "3 N at 1.989, 3 Ga at 2.361, 3 Ga at 2.404", "bader_charge_e": 0.46, "gap_on_a_mesh_that_misses_the_band_edges_eV": 2.79}}, {"height_ang": 4.27, "segregation_energy_eV": {"r2SCAN": 0.194}, "r2SCAN": {"neighbours_ang": "3 N at 1.990, 3 Ga at 2.363, 3 Ga at 2.401", "bader_charge_e": 0.46, "gap_on_a_mesh_that_misses_the_band_edges_eV": 2.7}}, {"height_ang": -11.29, "role": "the reference", "stands_at_eV": 0.0, "r2SCAN": {"neighbours_ang": "3 N at 1.990, 3 Ga at 2.364, 3 Ga at 2.401", "bader_charge_e": 0.46, "gap_on_a_mesh_that_misses_the_band_edges_eV": 2.85}}, {"height_ang": 12.05, "segregation_energy_eV": {"r2SCAN": 0.191}, "r2SCAN": {"neighbours_ang": "3 N at 1.990, 3 Ga at 2.364, 3 Ga at 2.401", "bader_charge_e": 0.46, "gap_on_a_mesh_that_misses_the_band_edges_eV": 2.8}}], "clean_fault_r2SCAN": {"energy_mJ_per_m2": 52.3, "expansion_along_the_normal_ang": 0.009, "volume_for_each_site_ang3": 11.38}, "perfect_crystal_r2SCAN": {"space_group": "P6_3mc (186)", "unstrained_cell_to_which_the_indices_refer": {"a_ang": 3.184, "b_ang": 3.184, "c_ang": 5.184, "alpha": 90.0, "beta": 90.0, "gamma": 120.0}, "bulk_modulus_at_fixed_shape_and_sites_GPa": 197, "unstrained_gap_eV": 2.37}, "structures_r2SCAN": {"about": "The atoms are those nearest the guest, in Å from it, with z along the fault's normal.", "cell_ang": [[9.551, -5.514, 0.0], [0.0, 11.029, 0.0], [-1.592, -0.919, 25.93]], "at_a_height_of_-0.98_ang": ["Cu 0.000 0.000 0.000", "N 0.000 0.001 -2.012", "N -1.644 0.950 0.679", "N 0.000 -1.898 0.679", "N 1.644 0.950 0.679", "Ga -1.685 -0.972 1.383", "Ga 0.000 1.946 1.383", "Ga 1.685 -0.972 1.383", "Ga -1.684 0.973 -1.389", "Ga 0.000 -1.944 -1.389", "Ga 1.684 0.973 -1.388"], "at_the_reference": ["Cu 0.000 0.000 0.000", "N -1.642 -0.948 0.605", "N 0.000 1.896 0.605", "N 1.642 -0.948 0.605", "Ga 1.696 0.979 1.323", "Ga 0.000 -1.959 1.323", "Ga -1.696 0.979 1.323", "Ga -1.659 -0.958 -1.448", "Ga 0.000 1.915 -1.448", "Ga 1.659 -0.958 -1.448", "N -1.600 0.924 -2.020", "N 1.601 0.924 -2.020", "N 0.000 -1.848 -2.020"]}, "run_times": ["r²SCAN relaxation of the perfect crystal, in the DFT code (4 atoms): 12 s on 8 vCPUs (AMD EPYC).", "r²SCAN relaxation of a fault, with single points of it and of the perfect crystal, in the DFT code, 2 runs (20 to 40 atoms): 42 to 134 s each on 16 vCPUs (AMD EPYC).", "a search of a guest's sites and forms on the learned potential PET-MAD (240 atoms): 357 s on 16 vCPUs (AMD EPYC).", "r²SCAN runs of the wide cell without a guest, in the DFT code, 2 runs (240 atoms): 31 to 125 s each on 16 vCPUs (AMD EPYC, Intel Xeon).", "r²SCAN relaxation and single point of a guest at one site, in the DFT code, 21 runs (241 atoms): 533 to 2,030 s each on 16 vCPUs (AMD EPYC, Intel Xeon).", "HSE06 single points on r²SCAN's structures, in the DFT code (241 atoms): 3,630 s on 32 vCPUs (AMD EPYC 9755).", "PBEsol search for the perfect crystal's volume, in the DFT code (4 atoms): 4 s on 8 vCPUs (AMD EPYC).", "PBEsol single points on r²SCAN's structures, in the DFT code, 2 runs (241 atoms): 313 to 586 s each on 16 vCPUs (AMD EPYC, Intel Xeon)."]}